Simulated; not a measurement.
{"material": "amorphous Ta₄₅Si₄₁Mg₁₄ oxynitride with 33% N", "family": "silicate, aluminate and oxynitride glasses", "design": {"Al": 0, "Mg": 14, "Sr": 0, "La": 0, "Y": 0, "Sc": 0, "Ta": 45, "Ti": 0, "nitrogen": 33}, "nominal_atomic_percent": {"Ta": 16.13, "Si": 14.7, "Mg": 5.02, "O": 42.98, "N": 21.17}, "method": "One small cell of this glass, which a learned potential quenched from the melt. r²SCAN in the DFT code relaxed the atoms without spin, in a cell whose volume the potential had set, and HSE06 was run on the result. A gap lies between a cell's highest filled and lowest empty levels at Γ, so tail and defect states count. The formation energy is from the elements' crystals and O₂ and N₂ molecules, with no correction. The quench is many orders of magnitude faster than any real melt's, and the glass has no hydrogen or pores, so a deposited film may be denser or lighter. This composition may crystallise, unmix or lose nitrogen when it is really melted.", "check_against_measurements": "None of these values has been checked against measurements.", "atoms_in_the_cell": {"Mg": 4, "N": 17, "O": 35, "Si": 12, "Ta": 13}, "shows_crystalline_order": false, "formation_energy_ev_per_atom": -2.233, "r2scan_gap_ev": 2.743, "hse06_gap_ev": 3.638, "relaxation": {"converged": true, "steps": 8, "energy_change_ev": -0.443, "largest_force_left_ev_per_angstrom": 0.038}, "structure_from_the_learned_potential": {"cubic_cell_side_angstrom": 10.361, "positions_angstrom": {"Mg": [[10.158, 8.245, 2.772], [8.832, 5.702, 1.789], [0.345, 6.023, 9.872], [0.548, 9.522, 5.343]], "N": [[1.342, 0.723, 6.53], [9.255, 0.919, 9.793], [1.78, 8.864, 3.561], [0.808, 9.567, 9.115], [6.749, 1.097, 4.351], [3.905, 3.849, 4.0], [6.348, 1.033, 8.252], [3.272, 9.382, 0.961], [3.126, 6.094, 2.417], [3.76, 7.161, 5.825], [6.873, 7.41, 8.536], [4.136, 3.06, 8.815], [1.284, 7.955, 6.673], [3.975, 1.467, 5.719], [5.69, 7.992, 0.705], [4.125, 0.71, 2.802], [1.77, 3.298, 5.713]], "O": [[6.08, 6.153, 2.905], [4.01, 3.73, 1.092], [1.244, 2.86, 8.449], [8.584, 1.081, 2.659], [2.146, 1.571, 0.813], [7.284, 3.895, 7.46], [1.616, 4.61, 0.386], [8.797, 8.661, 10.311], [3.457, 10.328, 8.527], [5.272, 5.49, 7.355], [4.312, 7.687, 8.746], [6.939, 9.043, 3.109], [6.124, 3.285, 2.953], [8.432, 3.495, 5.076], [1.811, 7.237, 9.706], [9.069, 1.98, 7.126], [1.378, 4.195, 3.034], [5.474, 5.518, 10.0], [8.519, 7.052, 3.135], [9.619, 9.645, 7.166], [1.82, 1.278, 3.916], [6.319, 0.45, 0.878], [0.358, 9.774, 1.446], [6.676, 7.276, 5.205], [0.403, 6.391, 1.753], [9.685, 7.23, 8.378], [6.898, 3.142, 10.009], [8.682, 6.047, 10.265], [9.949, 4.388, 7.084], [1.912, 5.849, 4.916], [5.35, 9.254, 6.676], [1.987, 5.357, 7.486], [8.748, 3.87, 2.257], [4.616, 8.404, 3.353], [9.221, 9.556, 4.257]], "Si": [[7.012, 7.359, 3.595], [7.909, 10.316, 3.696], [2.235, 6.614, 6.426], [2.236, 1.645, 5.477], [8.627, 3.49, 6.7], [1.646, 5.352, 1.901], [5.6, 7.134, 9.673], [8.35, 7.354, 9.364], [9.96, 9.836, 0.004], [1.173, 3.953, 7.184], [2.274, 4.266, 4.407], [0.221, 8.479, 7.828]], "Ta": [[2.219, 0.167, 2.316], [5.736, 4.124, 8.682], [5.555, 7.298, 6.754], [3.103, 7.511, 3.884], [2.738, 3.046, 10.163], [0.077, 0.959, 7.918], [5.184, 9.426, 1.74], [7.282, 1.325, 9.858], [7.93, 2.741, 3.401], [2.799, 8.764, 9.567], [4.947, 1.877, 4.012], [4.718, 4.798, 2.495], [4.773, 0.517, 7.328]]}}, "structure_relaxed_by_dft": {"cubic_cell_side_angstrom": 10.361, "positions_angstrom": {"Mg": [[10.162, 8.25, 2.722], [8.864, 5.685, 1.826], [0.373, 6.042, 9.92], [0.599, 9.506, 5.251]], "N": [[1.224, 0.738, 6.521], [9.213, 0.857, 9.706], [1.782, 8.846, 3.537], [0.817, 9.506, 9.058], [6.694, 1.041, 4.422], [3.917, 3.863, 4.022], [6.352, 1.098, 8.27], [3.282, 9.41, 0.978], [3.161, 6.089, 2.427], [3.765, 7.198, 5.846], [6.914, 7.414, 8.574], [4.178, 3.091, 8.856], [1.238, 7.94, 6.597], [3.922, 1.433, 5.729], [5.684, 8.027, 0.706], [4.106, 0.744, 2.807], [1.773, 3.314, 5.723]], "O": [[6.091, 6.149, 2.925], [3.937, 3.754, 1.136], [1.348, 3.03, 8.53], [8.473, 1.066, 2.66], [2.176, 1.598, 0.776], [7.279, 3.92, 7.427], [1.631, 4.651, 0.403], [8.867, 8.604, 0.017], [3.509, 10.311, 8.481], [5.305, 5.515, 7.374], [4.33, 7.711, 8.743], [6.96, 9.012, 3.102], [6.118, 3.261, 2.945], [8.415, 3.505, 5.038], [1.881, 7.242, 9.844], [8.989, 1.978, 7.072], [1.382, 4.207, 3.04], [5.481, 5.535, 10.014], [8.545, 7.029, 3.166], [9.485, 9.475, 7.14], [1.759, 1.236, 3.941], [6.297, 0.467, 0.851], [0.381, 9.832, 1.433], [6.682, 7.252, 5.211], [0.415, 6.403, 1.782], [9.727, 7.159, 8.424], [6.947, 3.201, 10.042], [8.696, 6.012, 10.309], [9.941, 4.361, 7.059], [1.931, 5.865, 4.887], [5.457, 9.27, 6.69], [1.958, 5.401, 7.465], [8.769, 3.836, 2.213], [4.629, 8.412, 3.37], [9.222, 9.564, 4.254]], "Si": [[7.03, 7.34, 3.6], [7.875, 10.294, 3.741], [2.225, 6.621, 6.393], [2.195, 1.644, 5.509], [8.604, 3.501, 6.659], [1.658, 5.37, 1.913], [5.62, 7.149, 9.655], [8.375, 7.319, 9.407], [9.983, 9.827, 10.343], [1.174, 3.976, 7.194], [2.284, 4.278, 4.411], [0.221, 8.392, 7.804]], "Ta": [[2.238, 0.252, 2.289], [5.771, 4.141, 8.705], [5.536, 7.302, 6.732], [3.121, 7.547, 3.867], [2.717, 3.088, 10.099], [10.197, 0.754, 7.795], [5.209, 9.442, 1.721], [7.266, 1.367, 9.862], [7.918, 2.767, 3.361], [2.815, 8.771, 9.599], [4.962, 1.844, 4.065], [4.696, 4.792, 2.502], [4.815, 0.514, 7.313]]}}, "run_times": ["a learned potential's quench at 7 K/ps in LAMMPS, 4 melts to a run, 4 runs (402 atoms): 2,648 to 3,746 s each on 4 vCPUs (AMD EPYC, Intel Xeon).", "a learned potential's quench of 6 small cells in LAMMPS (81 atoms): 254 s on 4 vCPUs (AMD EPYC).", "r²SCAN relaxation, 6 runs (78 to 81 atoms): 44 to 176 s each on 16 vCPUs (AMD EPYC, Intel Xeon).", "r²SCAN single point, 6 runs (78 to 81 atoms): 6 to 12 s each on 16 vCPUs (AMD EPYC, Intel Xeon).", "HSE06 single point, 6 runs (78 to 81 atoms): 12 to 34 s each on 16 vCPUs (AMD EPYC, Intel Xeon)."]}